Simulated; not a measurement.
{"formula": "La3Ge6N11", "space_group": "P4bm", "property": "dielectric response", "method": {"name": "r²SCAN perturbation theory, at 0 K", "program": "dft", "known_error": "In our tests against measurements, in r²SCAN, electronic permittivities of main-group and closed-shell compounds were typically 4% too high (65 crystals), and static ones under 20 were 4% off (85, mostly measured at room temperature)."}, "notes": ["The indices and the reflectance, at normal incidence, hold well below the gap and above the vibrations, and the polarisability is by Clausius and Mossotti's relation. A single permittivity is a mean over directions, and the single index and the reflectance follow from the mean electronic permittivity. The principal indices are listed lowest first, and the birefringence is their spread.", "Tensors have x along a and y in the plane of a and b, and a Born tensor is that of the atom at its site's listed position, with a row for each direction of the field. An element's sites are numbered in the structure's order.", "The listed frequencies are harmonic, at Γ and transverse, with each degenerate set given once. Stability away from Γ wasn't calculated.", "The static permittivity is for a cell that keeps its shape, so it leaves out any part from a piezoelectric strain.", "The remaining notes are on the crystal's structure and ground state.", "The gap in r²SCAN is typically 20 to 30% too narrow, by our tests."], "caution": "Some of these results are doubtful; see the notes after them.", "values": {"static_permittivity": 17.9, "electronic_permittivity": 5.58, "ionic_permittivity": 12.3, "refractive_index": 2.36, "principal_refractive_indices": [2.327, 2.378, 2.378], "birefringence": 0.051, "reflectance_below_the_gap": 0.164, "electronic_polarisability_Å3_per_formula_unit": 40.9, "static_permittivity_tensor": [[20.7, 0, 0], [0, 20.7, 0], [0, 0, 12.4]], "electronic_permittivity_tensor": [[5.66, 0, 0], [0, 5.66, 0], [0, 0, 5.42]], "born_charges_e": [{"site": "La1", "mean": 3.99, "tensor": [[4.3, -0.06, 0], [0.06, 4.3, 0], [0, 0, 3.35]]}, {"site": "La2", "mean": 4.03, "tensor": [[4.34, -0.31, -0.17], [-0.31, 4.34, -0.17], [-0.1, -0.1, 3.41]]}, {"site": "Ge1", "mean": 3.24, "tensor": [[3.43, 0.55, 0.3], [0.55, 3.43, 0.3], [-0.13, -0.13, 2.87]]}, {"site": "Ge2", "mean": 3.22, "tensor": [[3.26, 0.35, -0.03], [0.17, 2.82, -0.58], [0.09, -0.13, 3.57]]}, {"site": "N1", "mean": -3.07, "tensor": [[-3.95, -0.87, 0], [-0.87, -3.95, 0], [0, 0, -1.31]]}, {"site": "N2", "mean": -2.73, "tensor": [[-2.51, 0.58, -0.35], [0.58, -2.51, -0.35], [-0.26, -0.26, -3.18]]}, {"site": "N3", "mean": -2.81, "tensor": [[-2.52, -0.3, 0.17], [-0.25, -2.9, 0.31], [0.09, 0.29, -3.0]]}, {"site": "N4", "mean": -2.91, "tensor": [[-3.45, -0.07, -0.25], [-0.02, -2.63, 0.25], [-0.23, 0.14, -2.64]]}], "infrared_active_frequencies_cm-1": [65, 91, 93, 111, 115, 125, 137, 139, 144, 145, 159, 175, 193, 211, 213, 238, 263, 281, 295, 298, 300, 308, 309, 318, 348, 356, 359, 401, 419, 422, 517, 546, 565, 566, 584, 617, 723, 735, 746, 773, 792, 792, 824, 851, 857, 994], "permittivity_that_each_adds": [0.12, 0.16, 1.31, 0.13, 1.52, 0.03, 2.02, 0.04, 0.48, 0.91, 0.01, 0.1, 0.32, 0.0, 0.05, 0.04, 0.24, 0.04, 0.06, 0.04, 0.07, 0.53, 0.27, 0.3, 0.55, 0.58, 0.06, 0.01, 0.11, 0.3, 0.05, 0.09, 0.29, 0.22, 0.11, 0.25, 0.45, 0.19, 0.09, 0.01, 0.03, 0.06, 0.0, 0.06, 0.0, 0.07], "other_optical_frequencies_cm-1": [73, 87, 96, 113, 131, 139, 146, 156, 159, 188, 196, 206, 207, 217, 243, 250, 257, 266, 283, 297, 318, 342, 368, 372, 408, 432, 501, 538, 557, 558, 606, 607, 710, 742, 767, 774, 789, 807, 812, 872, 881], "highest_polar_longitudinal_frequency_cm-1": 1008}, "structure": {"cell": {"a": 10.536, "c": 5.115}, "sites": [["La", "2a", 0, 0, 0], ["La", "4c", 0.1797, 0.6797, 0.0108], ["Ge", "4c", 0.3811, 0.8811, 0.063], ["Ge", "8d", 0.079, 0.2084, 0.547], ["N", "2b", 0.5, 0, 0.1143], ["N", "4c", 0.3487, 0.8487, 0.7108], ["N", "8d", 0.0788, 0.2214, 0.1877], ["N", "8d", 0.0804, 0.8177, 0.678]], "relaxed_in": "r²SCAN", "starting_structure": "a guess, made by putting other elements into another crystal's structure, and relaxing or resizing it with learned potentials"}, "ground_state": {"method": "r²SCAN", "program": "dft", "energy_above_hull_meV_per_atom": 0, "magnetic_order": "none"}, "notes_on_the_results": {"notes": ["The k-mesh may be coarse for the vibrations. It wasn't refined further, since a small error in their forces would change the static permittivity by under 4%.", "Of the 12.3 that the ions add to the mean permittivity, 2.02 comes from the vibration at 137 cm⁻¹ (kinetic energy 46% La, 40% Ge and 14% N), 1.52 from that at 115 cm⁻¹ (40% Ge, 34% N and 27% La) and 1.31 from that at 93 cm⁻¹ (75% La, 14% Ge and 11% N). The lowest vibration that adds 0.1 or more is at 65 cm⁻¹ (73% La, 16% Ge and 11% N), and adds 0.12. The polar vibrations' mean frequency, weighted by what each adds and taken over inverse squares, is 150 cm⁻¹.", "The lowest optical vibration's kinetic energy is 73% La, 16% Ge and 11% N, and the highest one's 94% N."]}, "run_times": {"this_property": ["r²SCAN DFPT Γ-point phonons, permittivity and Born charges with their ground state (40 atoms, 24 k-points, further k-points of its own for the field's response): 4.6 min on 16 vCPUs (Intel Xeon)."]}}